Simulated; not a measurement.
{"material": "C2/c BiVO₄(010) on Fm-3m Xe(111)", "family": "junctions of semiconductors and insulators", "design": {"substrate": "Xe", "film": "BiVO4", "fit": 1}, "method": "One abrupt interface between two stoichiometric slabs in vacuum, at 0 K, with the film strained to the substrate. Indices are on the axes of each space group's standard setting. Each crystal was relaxed beforehand in r²SCAN+rVV10 in VASP. The learned potential PET-MAD ranked its faces and endings, and with D3 chose the arrangement, and but for magnetic metals and some other magnets set the film's thinning and inner displacements and each slab's far face, which DFT holds as they are. r²SCAN+rVV10 in our DFT code (PAW, 480 eV, dipole correction) relaxed up to 6 Å on each side of the interface, and the same atoms of each slab alone, for up to three pairs of endings. The values are those of the pair with the highest work of separation less the cost of its two cuts, which is the potential's less what the bare slabs gain in DFT. Band edges are those of the unstrained bulk crystals in HSE06, plus any spin–orbit shift from r²SCAN in VASP, lined up by the atoms' potentials in each slab's middle, and followed to the interface along any field there.", "check_against_measurements": {"summary": "The valence offsets were compared with published measurements on 103 pairs, whatever face was measured, and the conduction offsets on 40, many of them derived from measured gaps. They were 0.91 and 0.93 eV off (root mean square). Half of the valence offsets were within 0.38 eV, but 19 missed by over 1 eV, and the worst by 3.9 eV. Sorted afterwards, those with a face that is said to be made neutral by a partly filled plane, or with a warning of a field, did no better than predicting no change, and those with a gap of over 6 eV were about 1.2 eV off. The work and the dipole are unchecked. About a fifth of the library was added after this comparison: most of its magnets, ordered alloys and semimetals, every crystal of over 24 atoms, and those with Pr, Nd or a noble gas.", "properties": {"valence offset": {"bar": "missed, with a mean error in a change of 0.92 eV, against a bar of 0.35 and 1.76 for predicting no change", "least_change_taken_as_resolved": "0.95 eV"}, "conduction offset": {"bar": "missed, with a mean error in a change of 0.70 eV, against a bar of 0.35 and 1.42 for predicting no change", "least_change_taken_as_resolved": "0.95 eV"}}}, "warnings": ["Nothing tests how far the two crystals would react in time, or whether this interface could be grown. Other faces, endings or oxygen contents can give very different values."], "caution": "Some of these results are doubtful; see the notes after them.", "substrate": {"formula": "Xe", "space_group": "Fm-3m", "lattice_lengths_A": [6.121, 6.121, 6.121], "face": "(111)", "cells_in_the_ending": 1, "outer_planes_before_relaxing": "Xe, Xe at 3.5 Å", "hse06_gap_eV": 6.97, "r2scan_rvv10_gap_without_spin_orbit_coupling_eV": 6.83, "spin_orbit_coupling_included": true, "bare_ionisation_energy_eV": 7.96, "bare_electron_affinity_eV": 0.99}, "film": {"formula": "BiVO4", "space_group": "C2/c", "lattice_lengths_A": [7.231, 11.564, 5.11], "face": "(010)", "cells_in_the_ending": 1, "outer_planes_before_relaxing": "O₂, BiV at 0.9 Å, O₂ at 1.8 Å, O₂ at 2.9 Å", "on_the_relaxed_bare_face": "each element's outermost atom lies at a depth of 0.0 Å for O, 1.0 Å for V and 1.0 Å for Bi", "note": "The lattice lengths are the unstrained crystal's, and the bare levels the strained film's.", "hse06_gap_eV": 3.14, "r2scan_rvv10_gap_without_spin_orbit_coupling_eV": 2.34, "spin_orbit_coupling_included": true, "bare_ionisation_energy_eV": 7.97, "bare_electron_affinity_eV": 4.83}, "fit": "3 cells of BiVO₄(010) on 5 of Xe(111), with [102] along [1-21], in 81.1 Å² and 174 atoms; the film is strained by +3.6% and −0.2% in the plane and −1.3% along its normal", "values": {"valence_offset_eV": 0.22, "conduction_offset_eV": -3.61, "work_of_separation_J_per_m2": 0.2, "shortest_distance_across_A": 3.39, "interface_dipole_eV": 0.23, "alignment": "straddling (type I), with the lower conduction edge in BiVO₄ and the higher valence edge in BiVO₄"}, "standard_errors": {}, "definitions": {"valence_offset_eV": "The film's valence edge less the substrate's.", "conduction_offset_eV": "The film's conduction edge less the substrate's.", "work_of_separation_J_per_m2": "The energy to part the interface into two relaxed slabs, with the film still strained.", "shortest_distance_across_A": "The shortest distance between an atom of the substrate and one of the film.", "interface_dipole_eV": "How far joining raises the film's levels against the substrate's, from where a common vacuum level puts them."}, "search": ["the learned potential PET-MAD, with D3's dispersion, relaxed 32 placings of 2 pairs of endings, and has a work of separation of 0.15 J/m² for this one", "BiVO₄ ends, before relaxing and in one cell of its face, in O₂, BiV at 0.9 Å, O₂ at 1.8 Å, O₂ at 2.9 Å"], "other_endings": ["in the same DFT with BiVO₄ ending in another arrangement of the same planes, which ranks 0.05 J/m² behind: valence offset +0.43 eV, conduction offset −3.40 eV, dipole +0.30 eV and work of separation 0.19 J/m², with a bare ionisation energy of 7.82 eV for BiVO₄ and O–Xe nearest across (its joined cell's furthest atom, of Xe, moved 0.48 Å)"], "bonding": "shortest distance across 3.39 Å (O–Xe, the film's atom first); contacts within 1.17 times their covalent radii and 0.7 Å of both atoms' shortest: none", "structure": {"cell_A": [[0.0, 7.497, 0.0], [-10.82, -3.748, 0.0], [0.0, 0.0, 56.0]], "symbols": "Xe Xe Xe Xe Xe Xe Xe Xe Xe Xe Xe Xe Xe Xe Xe Xe Xe Xe Xe Xe Xe Xe Xe Xe Xe Xe Xe Xe Xe Xe O O V Bi O O O O Bi V O O O O V Bi O O O O Bi V O O O O V Bi O O O O Bi V O O O O V Bi O O O O Bi V O O O O V Bi O O O O Bi V O O O O V Bi O O O O Bi V O O O O V Bi O O O O Bi V O O O O V Bi O O O O Bi V O O O O V Bi O O O O Bi V O O O O V Bi O O O O Bi V O O O O V Bi O O O O Bi V O O O O V Bi O O O O Bi V O O", "substrate_atoms": 30, "positions_from_the_learned_potential_A": [[-6.5, 1.24, 6.84], [-8.67, 2.5, 10.45], [-10.82, 3.75, 14.06], [-6.49, 1.25, 17.59], [-8.62, 2.58, 21.13], [-8.43, 0.11, 24.77], [-2.17, 1.24, 6.84], [-4.34, 2.5, 10.45], [-6.49, 3.75, 14.06], [-2.16, 1.25, 17.59], [-4.27, 2.59, 21.09], [-4.17, 0.32, 24.77], [-4.34, 4.99, 6.84], [-6.5, -1.25, 10.45], [-8.66, -0.0, 14.06], [-4.33, 5.0, 17.59], [-6.38, -1.16, 21.24], [-6.31, 3.88, 24.76], [-8.66, -2.51, 6.84], [-0.01, 2.5, 10.45], [-2.16, 3.75, 14.06], [-8.66, -2.5, 17.59], [-10.7, -1.21, 21.14], [-10.62, 3.74, 24.72], [-0.01, 4.99, 6.84], [-2.18, 6.25, 10.45], [-4.33, 0.0, 14.06], [-10.82, 1.25, 17.59], [-2.13, 6.29, 21.09], [-1.99, 3.91, 24.54], [-10.74, 0.48, 49.16], [-8.09, -0.03, 49.12], [-9.45, 0.22, 48.19], [-9.49, 3.95, 48.15], [-9.79, -1.36, 47.35], [-9.14, 1.79, 47.33], [-0.06, 7.36, 46.39], [-0.8, 4.33, 46.39], [-0.43, 2.1, 45.54], [-0.43, 5.84, 45.54], [-9.91, 1.7, 44.57], [-1.77, 6.24, 44.58], [-10.82, -3.13, 43.52], [-0.86, 3.58, 43.52], [-9.45, 3.97, 42.57], [-9.45, 0.22, 42.56], [-9.83, 2.51, 41.68], [-1.85, 5.42, 41.68], [-0.05, 3.55, 40.66], [-8.03, 0.64, 40.66], [-0.43, 5.84, 39.77], [-0.43, 2.09, 39.77], [-9.88, -2.04, 38.81], [-9.01, 2.49, 38.81], [-10.82, 0.61, 37.82], [-8.08, -0.17, 37.82], [-9.45, 0.22, 36.86], [-9.45, 3.97, 36.86], [-9.83, -1.24, 35.97], [-9.06, 1.68, 35.97], [-0.05, 7.3, 34.96], [-0.81, 4.38, 34.95], [-0.43, 2.09, 34.07], [-0.43, 5.84, 34.06], [-9.88, 1.7, 33.11], [-1.8, 6.23, 33.11], [-10.78, -3.11, 32.04], [-0.9, 3.58, 32.05], [-9.45, 3.96, 31.09], [-9.44, 0.23, 31.11], [-9.81, 2.46, 30.22], [-1.86, 5.5, 30.24], [-0.12, 3.68, 29.31], [-7.98, 0.53, 29.3], [-0.46, 5.85, 28.49], [-0.43, 2.1, 28.46], [-9.89, -1.87, 27.52], [-8.94, 2.37, 27.48], [-7.14, 4.22, 49.16], [-4.48, 3.72, 49.12], [-5.84, 3.96, 48.19], [-5.88, 0.2, 48.15], [-6.18, 2.38, 47.35], [-5.53, 5.54, 47.33], [-7.27, -0.14, 46.39], [-8.02, 4.33, 46.39], [-7.65, 2.1, 45.54], [-7.64, -1.66, 45.54], [-6.31, -2.05, 44.57], [-8.98, -1.26, 44.58], [-7.21, 0.61, 43.52], [-8.08, 3.58, 43.52], [-5.84, 0.22, 42.57], [-5.84, 3.97, 42.56], [-6.22, -1.24, 41.68], [-9.06, -2.07, 41.68], [-7.26, 3.55, 40.66], [-4.42, 4.38, 40.66], [-7.64, -1.65, 39.77], [-7.64, 2.09, 39.77], [-6.27, 1.7, 38.81], [-5.4, -1.26, 38.81], [-7.21, 4.36, 37.82], [-4.47, 3.58, 37.82], [-5.84, 3.97, 36.86], [-5.84, 0.22, 36.86], [-6.22, 2.51, 35.97], [-5.46, 5.42, 35.97], [-7.26, -0.2, 34.96], [-8.03, 4.38, 34.95], [-7.64, 2.09, 34.07], [-7.64, -1.65, 34.06], [-6.27, -2.04, 33.11], [-9.01, -1.26, 33.11], [-7.17, 0.6, 32.06], [-8.1, 3.58, 32.04], [-5.83, 0.21, 31.1], [-5.83, 3.96, 31.12], [-6.19, -1.31, 30.25], [-9.06, -2.03, 30.23], [-7.3, 3.67, 29.31], [-4.35, 4.27, 29.31], [-7.65, -1.65, 28.49], [-7.64, 2.1, 28.46], [-6.29, 1.81, 27.53], [-5.36, -1.43, 27.51], [-3.53, 0.48, 49.16], [-0.87, -0.03, 49.12], [-2.23, 0.22, 48.19], [-2.27, 3.95, 48.15], [-2.57, 6.13, 47.35], [-1.93, 1.79, 47.33], [-3.67, 3.61, 46.39], [-4.41, 0.58, 46.39], [-4.04, 5.85, 45.54], [-4.04, 2.09, 45.54], [-2.7, 1.7, 44.57], [-5.37, 2.49, 44.58], [-3.61, 4.36, 43.52], [-4.47, -0.17, 43.52], [-2.24, 3.97, 42.57], [-2.24, 0.22, 42.56], [-2.62, 2.51, 41.68], [-5.46, 1.68, 41.68], [-3.65, -0.2, 40.66], [-0.81, 0.64, 40.66], [-4.04, 2.09, 39.77], [-4.04, 5.84, 39.77], [-2.67, 5.45, 38.81], [-1.8, 2.49, 38.81], [-3.61, 0.61, 37.82], [-0.86, -0.17, 37.82], [-2.24, 0.22, 36.86], [-2.24, 3.97, 36.86], [-2.62, 6.26, 35.97], [-1.85, 1.68, 35.97], [-3.65, 3.55, 34.96], [-4.42, 0.64, 34.95], [-4.04, 5.84, 34.07], [-4.04, 2.09, 34.06], [-2.67, 1.7, 33.11], [-5.4, 2.49, 33.11], [-3.56, 4.38, 32.03], [-4.48, -0.18, 32.05], [-2.23, 3.97, 31.08], [-2.23, 0.23, 31.13], [-2.61, 2.46, 30.24], [-5.46, 1.72, 30.23], [-3.72, -0.08, 29.3], [-0.74, 0.53, 29.32], [-4.04, 2.08, 28.48], [-4.03, 5.84, 28.46], [-2.68, 5.6, 27.52], [-1.75, 2.33, 27.5]], "relaxed_positions_A": [[-6.5, 1.24, 6.84], [-8.67, 2.5, 10.45], [-10.82, 3.75, 14.06], [-6.49, 1.25, 17.59], [-8.57, 2.56, 21.2], [-8.47, 0.09, 24.87], [-2.17, 1.24, 6.84], [-4.34, 2.5, 10.45], [-6.49, 3.75, 14.06], [-2.16, 1.25, 17.59], [-4.26, 2.59, 21.13], [-4.13, 0.29, 24.74], [-4.34, 4.99, 6.84], [-6.5, -1.25, 10.45], [-8.66, 0.0, 14.06], [-4.33, 5.0, 17.59], [-6.41, -1.17, 21.21], [-6.4, 3.94, 24.77], [-8.66, -2.51, 6.84], [-0.01, 2.5, 10.45], [-2.16, 3.75, 14.06], [-8.66, -2.5, 17.59], [-10.72, -1.18, 21.13], [-10.76, 3.82, 24.69], [-0.01, 4.99, 6.84], [-2.18, 6.25, 10.45], [-4.33, 0.0, 14.06], [-10.82, 1.25, 17.59], [-2.1, 6.35, 21.1], [-1.99, 3.93, 24.52], [-10.74, 0.47, 49.15], [-8.08, -0.04, 49.11], [-9.44, 0.21, 48.18], [-9.48, 3.95, 48.14], [-9.78, -1.37, 47.34], [-9.13, 1.78, 47.32], [-0.05, 7.35, 46.38], [-0.8, 4.32, 46.38], [-0.42, 2.09, 45.53], [-0.42, 5.83, 45.53], [-9.91, 1.69, 44.56], [-1.76, 6.23, 44.57], [-10.81, -3.14, 43.51], [-0.86, 3.57, 43.51], [-9.44, 3.96, 42.56], [-9.44, 0.22, 42.55], [-9.82, 2.5, 41.67], [-1.84, 5.42, 41.67], [-0.04, 3.55, 40.65], [-8.02, 0.63, 40.65], [-0.42, 5.84, 39.76], [-0.42, 2.09, 39.76], [-9.87, -2.05, 38.8], [-9.0, 2.48, 38.8], [-10.81, 0.61, 37.81], [-8.07, -0.18, 37.81], [-9.44, 0.21, 36.85], [-9.44, 3.97, 36.85], [-9.82, -1.24, 35.97], [-9.06, 1.67, 35.96], [-0.04, 7.29, 34.95], [-0.8, 4.38, 34.95], [-0.42, 2.09, 34.06], [-0.42, 5.84, 34.06], [-9.87, 1.7, 33.1], [-1.79, 6.23, 33.1], [-10.78, -3.14, 32.04], [-0.91, 3.57, 32.04], [-9.44, 3.96, 31.08], [-9.45, 0.21, 31.08], [-9.81, 2.44, 30.23], [-1.85, 5.49, 30.23], [-0.13, 3.66, 29.3], [-7.99, 0.5, 29.28], [-0.44, 5.84, 28.47], [-0.43, 2.08, 28.45], [-9.91, -1.9, 27.51], [-8.95, 2.37, 27.49], [-7.13, 4.22, 49.15], [-4.47, 3.71, 49.11], [-5.83, 3.96, 48.18], [-5.87, 0.2, 48.14], [-6.17, 2.38, 47.34], [-5.52, 5.53, 47.32], [-7.26, -0.14, 46.38], [-8.01, 4.32, 46.38], [-7.64, 2.09, 45.53], [-7.64, -1.67, 45.53], [-6.3, -2.06, 44.56], [-8.97, -1.26, 44.57], [-7.2, 0.61, 43.51], [-8.07, 3.57, 43.51], [-5.83, 0.21, 42.56], [-5.84, 3.97, 42.55], [-6.22, -1.24, 41.67], [-9.06, -2.08, 41.67], [-7.25, 3.55, 40.65], [-4.41, 4.38, 40.65], [-7.64, -1.66, 39.76], [-7.64, 2.09, 39.76], [-6.27, 1.7, 38.8], [-5.4, -1.27, 38.8], [-7.2, 4.36, 37.81], [-4.46, 3.57, 37.81], [-5.83, 3.96, 36.85], [-5.84, 0.22, 36.85], [-6.22, 2.5, 35.97], [-5.45, 5.42, 35.96], [-7.25, -0.2, 34.95], [-8.02, 4.38, 34.95], [-7.64, 2.09, 34.06], [-7.64, -1.66, 34.06], [-6.27, -2.05, 33.1], [-9.0, -1.27, 33.1], [-7.17, 0.61, 32.04], [-8.11, 3.57, 32.04], [-5.84, 0.21, 31.08], [-5.84, 3.96, 31.08], [-6.21, -1.3, 30.23], [-9.07, -2.02, 30.23], [-7.3, 3.67, 29.29], [-4.34, 4.26, 29.3], [-7.65, -1.66, 28.46], [-7.64, 2.09, 28.45], [-6.31, 1.8, 27.51], [-5.36, -1.41, 27.5], [-3.52, 0.47, 49.15], [-0.87, -0.04, 49.11], [-2.22, 0.21, 48.18], [-2.26, 3.95, 48.14], [-2.57, 6.13, 47.34], [-1.92, 1.78, 47.32], [-3.66, 3.61, 46.38], [-4.4, 0.57, 46.38], [-4.03, 5.84, 45.53], [-4.03, 2.08, 45.53], [-2.69, 1.69, 44.56], [-5.37, 2.48, 44.57], [-3.6, 4.36, 43.51], [-4.46, -0.18, 43.51], [-2.23, 3.96, 42.56], [-2.23, 0.22, 42.55], [-2.61, 2.5, 41.67], [-5.45, 1.67, 41.67], [-3.65, -0.2, 40.65], [-0.8, 0.63, 40.65], [-4.03, 2.09, 39.76], [-4.03, 5.84, 39.76], [-2.66, 5.45, 38.8], [-1.79, 2.48, 38.8], [-3.6, 0.61, 37.81], [-0.86, -0.18, 37.81], [-2.23, 0.21, 36.85], [-2.23, 3.97, 36.85], [-2.61, 6.25, 35.97], [-1.84, 1.67, 35.96], [-3.65, 3.55, 34.95], [-4.41, 0.63, 34.95], [-4.03, 5.84, 34.06], [-4.03, 2.09, 34.06], [-2.66, 1.7, 33.1], [-5.4, 2.48, 33.1], [-3.56, 4.36, 32.03], [-4.51, -0.18, 32.04], [-2.23, 3.96, 31.06], [-2.23, 0.22, 31.09], [-2.61, 2.43, 30.23], [-5.47, 1.73, 30.23], [-3.72, -0.08, 29.3], [-0.74, 0.5, 29.3], [-4.04, 2.07, 28.47], [-4.03, 5.84, 28.45], [-2.69, 5.61, 27.49], [-1.76, 2.31, 27.49]], "largest_force_eV_per_A": 0.043}, "notes_on_the_results": {"known_limit": "Our DFT code often warns that a k-mesh, which is shifted off Γ, lacks the crystal's symmetry. For 107 bulk crystals with that warning, the HSE06 gaps were within 0.1 eV of VASP's. Its effect on the slabs is untested. C2/c BiVO₄'s gap here, which adds spin–orbit shifts from r²SCAN in VASP to HSE06's edges at a set of k-points, is probably wider than HSE06's own. "}, "run_times": ["structure search with the learned potential PET-MAD and D3 (174 atoms): 518 s on 16 vCPUs (Intel Xeon).", "r²SCAN+rVV10 potentials and edges of a bulk crystal in our DFT code, 2 runs (1 to 12 atoms): 4 to 7 s each on 16 vCPUs (AMD EPYC).", "HSE06 band edges of a bulk crystal in our DFT code, 2 runs (1 to 12 atoms): 6 to 14 s each on 16 vCPUs (AMD EPYC).", "r²SCAN+rVV10 relaxation of a slab in our DFT code, 5 runs (30 to 174 atoms): 26 to 429 s each on 16 vCPUs (AMD EPYC, Intel Xeon).", "r²SCAN+rVV10 single point of a slab in our DFT code, 5 runs (30 to 174 atoms): 20 to 172 s each on 16 vCPUs (AMD EPYC, Intel Xeon)."]}